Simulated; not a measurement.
{"material": "P6₃/mmc Ti₃Al(0001) on Fm-3m Li₂O(111)", "family": "metals on semiconductors and insulators", "design": {"substrate": "Li2O", "film": "Ti3Al", "fit": 1}, "method": "One abrupt interface between two stoichiometric slabs in vacuum, at 0 K, with the film strained to the substrate. Indices are on the axes of each space group's standard setting. Each crystal was relaxed beforehand in r²SCAN+rVV10 in VASP. The learned potential PET-MAD ranked its faces and endings, and with D3 chose the arrangement, and but for magnetic metals and some other magnets set the film's thinning and inner displacements and each slab's far face, which DFT holds as they are. r²SCAN+rVV10 in our DFT code (PAW, 480 eV, dipole correction) relaxed up to 6 Å on each side of the interface, and the same atoms of each slab alone, for up to three pairs of endings. The values are those of the pair with the highest work of separation less the cost of its two cuts, which is the potential's less what the bare slabs gain in DFT. Band edges are those of the unstrained bulk crystals in HSE06, plus any spin–orbit shift from r²SCAN in VASP, lined up by the atoms' potentials in each slab's middle, and followed to the interface along any field there.", "check_against_measurements": {"summary": "The barriers were compared with published measurements on 249 pairs, whatever face was measured and with a pair's two barriers related by its measured gap, and were 0.45 eV off for electrons and 0.53 for holes (root mean square), with the largest misses on wide gaps. Their differences between two substrates under one metal beat predicting none, though for electrons only narrowly without the gaps of over 5 eV, but those between two metals on one substrate didn't: they were 0.44 eV off against 0.38, though 70% of those measured at 0.2 eV or more had the right sign. The works were compared with those of 62 pairs, mostly from liquid drops on ceramics or glass and then raised by 28% (the median by which the solid metals' calculated surface energies exceed their liquids' measured surface tensions), and were 0.76 J/m² too high on average, most of all on nitrides, SiC and diamond, and their differences were worse than predicting none (1.04 against 0.54 J/m²). The dipole is unchecked. Where two metals' barriers were calculated to differ by 0.65 eV or more, the measured difference was typically a third of that, so a ranking of metals is the calculation's, and may not hold in real contacts. The 25 electron barriers that were calculated at 0.6 eV or less, with 1.5 eV or more for holes, were 0.5 eV too low on average. About a fifth of the library was added after this comparison: most of its magnets, ordered alloys and semimetals, every crystal of over 24 atoms, and those with Pr, Nd or a noble gas. Eleven electron barriers with those metals, seven of them Cr's, were then 0.77 eV off, or 0.43 without Cr on BN, which was 2.2 eV too low. Three more were stopped unfinished.", "properties": {"electron barrier": {"bar": "missed, with an error in a change of substrate of 0.63 eV, against a bar of 0.40 and 1.31 for predicting no change", "least_change_taken_as_resolved": "0.65 eV"}, "hole barrier": {"bar": "missed, with an error in a change of substrate of 0.80 eV, against a bar of 0.40 and 1.71 for predicting no change", "least_change_taken_as_resolved": "0.8 eV"}}, "failed": {"a barrier's change between two metals on one substrate": "an error of 0.44 eV, against a bar of 0.40 and 0.38 for predicting no change", "work of separation": "an error in a change of 1.04 J/m², against a bar of 0.45 and 0.54 for predicting no change"}}, "known_limit": "Against measurements of liquid metals on crystals with a gap, this method's works of separation did worse than predicting no change. They are those of ideal, clean faces, and can be many times the measured ones, above all on diamond, SiC and nitrides. Our DFT code often warns that a k-mesh, which is shifted off Γ, lacks the crystal's symmetry. For 107 bulk crystals with that warning, the HSE06 gaps were within 0.1 eV of VASP's. Its effect on the slabs is untested.", "warnings": ["Nothing tests how far the two crystals would react in time, or whether this interface could be grown. Other faces, endings or oxygen contents can give very different values."], "caution": "Some of these results are doubtful; see the notes after them.", "substrate": {"formula": "Li2O", "space_group": "Fm-3m", "lattice_lengths_A": [4.565, 4.565, 4.565], "face": "(111)", "cells_in_the_ending": 1, "outer_planes_before_relaxing": "Li, O at 0.7 Å, Li at 1.3 Å, Li at 2.6 Å", "on_the_relaxed_bare_face": "each element's outermost atom lies at a depth of 0.0 Å for Li and 0.6 Å for O", "hse06_gap_eV": 6.67, "r2scan_rvv10_gap_without_spin_orbit_coupling_eV": 5.72, "spin_orbit_coupling_included": false, "bare_ionisation_energy_eV": 4.97, "bare_electron_affinity_eV": -1.69}, "film": {"formula": "Ti3Al", "space_group": "P6_3/mmc", "lattice_lengths_A": [5.74, 5.74, 4.624], "face": "(0001)", "cells_in_the_ending": 1, "outer_planes_before_relaxing": "Ti₃Al, Ti₃Al at 2.3 Å", "on_the_relaxed_bare_face": "each element's outermost atom lies at a depth of 0.0 Å for Al and 0.1 Å for Ti", "note": "The lattice lengths are the unstrained crystal's, and the bare levels the strained film's.", "bare_work_function_eV": 4.41}, "fit": "1 cell of Ti₃Al(0001) on 3 of Li₂O(111), with [2-1-10] along [1-21], in 27.1 Å² and 83 atoms; the film is strained by −2.6% and −2.6% in the plane and +1.3% along its normal", "values": {"electron_barrier_eV": 2.28, "hole_barrier_eV": 4.39, "work_of_separation_J_per_m2": 0.97, "shortest_distance_across_A": 1.93, "interface_dipole_eV": 3.83}, "standard_errors": {}, "definitions": {"electron_barrier_eV": "The substrate's conduction edge less the Fermi level.", "hole_barrier_eV": "The Fermi level less the substrate's valence edge.", "work_of_separation_J_per_m2": "The energy to part the interface into two relaxed slabs, with the film still strained.", "shortest_distance_across_A": "The shortest distance between an atom of the substrate and one of the film.", "interface_dipole_eV": "How far joining raises the film's levels against the substrate's, from where a common vacuum level puts them."}, "search": ["the learned potential PET-MAD, with D3's dispersion, relaxed 32 placings, and has a work of separation of 1.29 J/m² for this one", "Li₂O ends, before relaxing and in one cell of its face, in Li, O at 0.7 Å, Li at 1.3 Å, Li at 2.6 Å", "Ti₃Al ends, before relaxing and in one cell of its face, in Ti₃Al, Ti₃Al at 2.3 Å"], "other_endings": [], "bonding": "shortest distance across 1.93 Å (Ti–O, the film's atom first); contacts within 1.17 times their covalent radii and 0.7 Å of both atoms' shortest: Ti–O 3.7 per nm² at 1.93 Å, Al–Li 3.7 per nm² at 2.70 Å, Ti–Li 7.4 per nm² at 2.88–2.92 Å", "structure": {"cell_A": [[0.0, 5.591, 0.0], [-4.842, -2.795, 0.0], [0.0, 0.0, 43.2]], "symbols": "Li O Li Li O Li Li O Li Li O Li Li O Li Li O Li Li O Li Li O Li Li O Li Li O Li Li O Li Li O Li Li O Li Li O Li Li O Li Li O Li Li O Li Li O Li Li O Li Li O Li Li O Li Ti Ti Ti Al Ti Ti Ti Al Ti Ti Ti Al Ti Ti Ti Al Ti Ti Ti Al", "substrate_atoms": 63, "positions_from_the_learned_potential_A": [[-3.23, 1.86, 6.96], [-4.84, 2.79, 7.58], [-1.61, 0.93, 8.24], [-4.84, 2.79, 9.55], [-1.61, 0.93, 10.21], [-3.23, 1.86, 10.86], [-1.61, 0.93, 12.16], [-3.23, 1.86, 12.82], [0.0, 5.59, 13.48], [-3.23, 1.86, 14.8], [0.0, 0.0, 15.46], [-1.61, 0.93, 16.12], [0.0, 0.0, 17.43], [-1.61, 0.93, 18.09], [-3.23, 1.86, 18.75], [-1.57, 0.96, 20.03], [-3.23, 1.83, 20.73], [-0.01, 0.0, 21.37], [-3.23, 1.9, 22.7], [-3.24, 0.01, 24.13], [-1.44, 1.05, 24.2], [-4.84, -0.93, 6.96], [-1.61, 2.79, 7.58], [-3.22, 3.73, 8.24], [-1.61, 2.79, 9.55], [-3.22, 3.73, 10.21], [-4.84, -0.93, 10.86], [-3.23, 3.73, 12.16], [-0.0, 1.86, 12.82], [-1.61, 2.8, 13.48], [-0.0, 1.86, 14.8], [-1.61, 2.8, 15.46], [-3.23, 3.73, 16.12], [-1.61, 2.8, 17.43], [-3.23, -1.86, 18.09], [-0.0, 1.86, 18.75], [-3.23, 3.68, 20.04], [-4.81, -0.92, 20.73], [-1.61, 2.79, 21.37], [-0.0, 1.85, 22.73], [-0.01, 5.59, 23.25], [-3.23, 3.47, 24.23], [-1.61, 4.66, 6.96], [-3.23, -0.0, 7.58], [-4.84, 0.93, 8.24], [-3.23, -0.0, 9.55], [-4.84, 0.93, 10.21], [-1.61, 4.66, 10.86], [-0.0, 3.73, 12.16], [-1.61, 4.66, 12.82], [-3.23, -0.0, 13.48], [-1.61, 4.66, 14.8], [-3.23, -0.0, 15.46], [-0.0, 3.73, 16.12], [-3.23, -0.0, 17.43], [-0.0, 3.73, 18.09], [-1.61, 4.66, 18.75], [-0.04, 3.76, 20.03], [-1.64, -0.91, 20.73], [-3.23, 0.0, 21.09], [-1.61, 4.65, 22.72], [-1.61, 2.79, 23.25], [-0.2, 3.84, 24.19], [-3.22, 0.03, 36.14], [-0.92, 1.35, 36.14], [-0.92, 4.29, 36.15], [-3.3, 2.82, 36.24], [-1.7, 2.82, 33.88], [-4.09, 1.44, 33.88], [-4.08, -1.39, 33.88], [-1.68, 0.03, 33.83], [-3.26, 0.03, 31.51], [-0.88, 1.4, 31.51], [-0.89, 4.25, 31.51], [-3.29, 2.82, 31.51], [-1.67, 2.82, 29.26], [-4.07, 1.43, 29.1], [-4.05, -1.39, 29.11], [-1.66, 0.04, 29.19], [-3.25, 0.02, 26.03], [-0.86, 1.46, 27.01], [-0.93, 4.22, 27.0], [-3.27, 2.79, 26.84]], "relaxed_positions_A": [[-3.23, 1.86, 6.96], [-4.84, 2.79, 7.58], [-1.61, 0.93, 8.24], [-4.84, 2.79, 9.55], [-1.61, 0.93, 10.21], [-3.23, 1.86, 10.86], [-1.61, 0.93, 12.16], [-3.23, 1.86, 12.82], [0.0, 5.59, 13.48], [-3.23, 1.86, 14.8], [0.0, 0.0, 15.46], [-1.61, 0.93, 16.12], [0.0, 0.0, 17.43], [-1.61, 0.93, 18.09], [-3.23, 1.86, 18.75], [-1.57, 0.96, 20.06], [-3.23, 1.83, 20.72], [-0.01, 0.0, 21.41], [-3.23, 1.86, 22.78], [-3.24, -0.0, 24.13], [-1.41, 1.05, 24.25], [-4.84, -0.93, 6.96], [-1.61, 2.79, 7.58], [-3.22, 3.73, 8.24], [-1.61, 2.79, 9.55], [-3.22, 3.73, 10.21], [-4.84, -0.93, 10.86], [-3.23, 3.73, 12.16], [0.0, 1.86, 12.82], [-1.61, 2.8, 13.48], [0.0, 1.86, 14.8], [-1.61, 2.8, 15.46], [-3.23, 3.73, 16.12], [-1.61, 2.8, 17.43], [-3.23, -1.86, 18.09], [0.0, 1.86, 18.75], [-3.23, 3.67, 20.07], [-4.81, -0.92, 20.72], [-1.61, 2.79, 21.41], [0.02, 1.86, 22.8], [-0.01, 5.59, 23.28], [-3.21, 3.46, 24.27], [-1.61, 4.66, 6.96], [-3.23, -0.0, 7.58], [-4.84, 0.93, 8.24], [-3.23, -0.0, 9.55], [-4.84, 0.93, 10.21], [-1.61, 4.66, 10.86], [0.0, 3.73, 12.16], [-1.61, 4.66, 12.82], [-3.23, 0.0, 13.48], [-1.61, 4.66, 14.8], [-3.23, 0.0, 15.46], [0.0, 3.73, 16.12], [-3.23, 0.0, 17.43], [0.0, 3.73, 18.09], [-1.61, 4.66, 18.75], [-0.04, 3.75, 20.06], [-1.65, -0.91, 20.72], [-3.23, -0.0, 21.13], [-1.64, 4.66, 22.79], [-1.61, 2.79, 23.27], [-0.22, 3.84, 24.23], [-3.19, 0.03, 36.19], [-0.9, 1.35, 36.19], [-0.9, 4.29, 36.2], [-3.28, 2.82, 36.3], [-1.67, 2.82, 33.93], [-4.06, 1.44, 33.93], [-4.06, -1.39, 33.93], [-1.65, 0.03, 33.88], [-3.24, 0.03, 31.57], [-0.86, 1.4, 31.56], [-0.87, 4.25, 31.56], [-3.27, 2.82, 31.56], [-1.63, 2.83, 29.31], [-4.04, 1.44, 29.15], [-4.03, -1.39, 29.16], [-1.64, 0.03, 29.25], [-3.27, 0.04, 26.06], [-0.9, 1.47, 27.05], [-0.95, 4.23, 27.03], [-3.3, 2.81, 26.89]], "largest_force_eV_per_A": 0.157}, "notes_on_the_results": {"warnings": ["The slab of Li₂O carries a field, by which its levels are put 0.26 eV lower at the interface than in its middle. The values are less sure for that."]}, "run_times": ["structure search with the learned potential PET-MAD and D3 (83 atoms): 125 s on 16 vCPUs (AMD EPYC).", "r²SCAN+rVV10 potentials and edges of a bulk crystal in our DFT code (3 atoms): 4 s on 16 vCPUs (AMD EPYC).", "HSE06 band edges of a bulk crystal in our DFT code (3 atoms): 4 s on 16 vCPUs (AMD EPYC).", "r²SCAN+rVV10 relaxation of a slab in our DFT code (83 atoms): 1,009 s on 16 vCPUs (Intel Xeon).", "r²SCAN+rVV10 single point of a slab in our DFT code (83 atoms): 1,001 s on 16 vCPUs (Intel Xeon).", "r²SCAN+rVV10 relaxation of a slab in our DFT code, 2 runs (20 to 63 atoms): 31 to 35 s each on 16 vCPUs (AMD EPYC, Intel Xeon).", "r²SCAN+rVV10 single point of a slab in our DFT code, 2 runs (20 to 63 atoms): 43 to 143 s each on 16 vCPUs (Intel Xeon)."]}